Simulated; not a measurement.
{"formula": "Fr2RbInF6", "space_group": "Fm-3m", "property": "Bader charges", "method": {"name": "r²SCAN, with Bader's analysis of the density", "program": "our DFT code", "known_error": "In our tests on over 100 crystals, our DFT code's and VASP's mean charges of an element differed by 0.01 e in the median, and by about 0.3 e at most, in perchlorates, where our DFT code's match a calculation with all the electrons."}, "notes": ["A Bader charge is not an oxidation state: in a salt it's usually smaller, and in an alloy it also counts how the atoms share the space.", "Our own script averages the atoms' charges, and gives any maximum of the density on a bond between two like atoms of a non-metal or metalloid to those atoms.", "The values leave out spin–orbit coupling.", "The remaining notes are on the crystal's structure and ground state.", "Nearly all the compounds of Fr from which the hull is built are copies of like elements' compounds, so a missing competing phase is likelier than usual.", "The gap of a halide in r²SCAN is typically 25 to 35% too narrow, by our tests."], "structure": {"cell": {"a": 9.529}, "sites": [["Fr", "8c", 0.25, 0.25, 0.25], ["Rb", "4a", 0, 0, 0], ["In", "4b", 0.5, 0.5, 0.5], ["F", "24e", 0.2815, 0, 0]], "relaxed_in": "r²SCAN", "starting_structure": "a guess, made by putting other elements into another crystal's structure, with its cell estimated from like compounds, by learned potentials and a fit to DFT's volumes"}, "values": {"mean_charges_e": {"Fr": 0.94, "Rb": 0.9, "In": 2.17, "F": -0.82}, "mean_basin_volumes_Å3": {"Fr": 40.5, "Rb": 23.8, "In": 11.0, "F": 16.8}}, "ground_state": {"method": "r²SCAN", "program": "our DFT code", "energy_above_hull_meV_per_atom": 0, "magnetic_order": "none"}, "run_times": {"this_property": ["Our DFT code, r²SCAN single point with Bader charges (10 atoms, 6×6×6 k-mesh): 21 s on 4 vCPUs (Intel Xeon)."]}}